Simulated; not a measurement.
{"series": "Thermal ALD on δ-Ni₂Si(100) with SiCl4 and then H2", "what_changes": "the metal's precursor", "about": "These values are gathered from the members' own records, and the series may have further members that aren't given here. A pair of members is compared in the methods that have both. The methods disagree on it if two put it in opposite orders, each by more than any stated margin, and it's otherwise too close to tell if one is within that margin. Signs are counted likewise. A percentage is null where the mean size is within the margin. Agreement between methods doesn't show that they're right.", "quantities": [{"quantity": "the lowest temperature at which the film grows, limited or not, in K", "methods_and_checks": ["Our own mean-field simulations of thermal ALD on one face of the film, every 25 °C from 50 to 650 °C, with rate constants from plane-wave DFT: rev-vdW-DF2's structures and vibrations, and each functional's single points. Doses are 10 Pa of the precursor for 2 s and 100 Pa of each co-reactant for 10 s. optB88-vdW is close kin to rev-vdW-DF2, and RPBE has no dispersion, which can give a molecule a false barrier to landing. The model has only the film's own surface and buries free carbon only where a quantity says so, so it can miss the decomposition that ends a real window. It assumes that by-products never return, so that an uphill cycle can run, that a dose of Si or B limits itself, and that just one layer of a compound film can react in a cycle, and mixes freely. It also assumes that H and a co-reactant's own species don't crowd the precursor's, though in DFT's layers they do. Many windows rest on that, so a note gives rev-vdW-DF2's value with shared crowding where it differs. Each cycle has its own list of steps, whose choice can change a carbon-bearing precursor's growth hundreds of times, and decide whether there is any. A full layer can jam, since a step's products need their whole size in it, which can give a false lack of growth. Growth counts as the film's where it's near its composition, the precursor doesn't go on depositing with its residues, and no one foreign solid stays favoured, with over one atom a nm² of its foreign elements on the face, through all the doses (in unlimited growth, the precursor's) of the last cycle, or of most of the last ones where they swing. One usually is after some dose, so a real film may be impure. Growth doesn't count as self-limited where a longer dose of the precursor, or of a co-reactant with Al or Zn, was found to raise the deposit steeply, to several layers. All four functionals put every checked deposition from a halide, a carbonyl or RuO4 too far uphill, by about half of its enthalpy's mean size, so a lack of growth, or etching, may be false even where they agree. This model missed our pass mark against published processes (70% of each outcome right, and temperatures within 50 K, better than guessing their median and 75% in order). So did an earlier version, whose cases guided its changes. It ran at its own doses, on flat faces, and is fitted to no case, but wasn't built blind to any. Growth counted, self-limited or not, at any temperature that the paper tried, unless one foreign solid stayed favoured. The figures are rev-vdW-DF2's. Its new cases are too few for a pass. Of 6 processes that grew the metal, it grew it in 3, but all of those are just old cases with one more dose. In 6 that grew an oxide or a nitride, it grew no metal, but nothing else either. For 7 precursors, its temperatures of decomposition were a mean 219 K from the published ones (42% of the absolute temperature; +162 K with its sign), or 120 K (23%; +40 K) if their carbon can become graphite, against 85 K for guessing their median. Many of the published ones are only upper bounds, and one is disputed. On the old cases, which are no test of the changes, it grew the metal in 19 of the 24 that did (RPBE in 4, and rev-vdW-DF2 in 2 if every adsorbate crowds every other), and wrongly in 3 of the 11 that didn't. It was off by 78 K (16%; +58 K) in 18 lowest reported temperatures of growth, against 47 K for guessing, and by 267 K (50%; +255 K) in 8 of decomposition, or 126 K (24%; +37 K) with graphite, against 86 K. Temperatures outside 50 to 650 °C count as those ends, and without graphite 9 of the 15 precursors didn't decompose below 650 °C. Most of the processes that grew the metal burn the ligands of Ru, Rh or Ir, and none confirms the model's growth from a chloride, or of a silicide or an aluminide. The model also missed our pass mark on published processes for Co, Cu, Ni, Pt, W and four nitrides, with no silicide or aluminide among them. They were listed beforehand, but the model was then changed after runs on closely related cycles, and a few weren't calculated. In rev-vdW-DF2 it grew the metal in 13 of 15 that did (7 if every adsorbate crowds every other, and 4 in RPBE), though two of those were only a Cu precursor's own decomposition. The count stayed at 13 until more of nitrogen's steps were added, which made it 14, but that came after these results had been seen, so the gain is no test. It grew the metal in just 2 of 12 more that had been set aside as poorer tests. It grew a conducting nitride in 2 of 10 that did, and only from 450 °C. Of 28 that gave an oxide, another nitride or nothing, it wrongly grew the conductor in 11 (4 with that crowding), and nothing in 14. With O₂ or O₃ as the only co-reactant, all 12 processes of Co, Cu, Ni and W really gave oxides, but it gave the metal in 7. It was off by a mean 122 K (23% of the absolute temperature; +89 K with its sign) in 11 lowest reported temperatures of growth, most of all on the nitrides, against 79 K for guessing their median. In 11 temperatures of decomposition, many only bounds and none on Cu or Ni, it was off by 264 K (51%; +264 K), or 135 K (26%; +84 K) with graphite, against 66 K. Those figures count as 650 °C the 2 that didn't grow below that, and the 7 that didn't decompose (1 with graphite)."], "members": [{"member": "Ni(CH2CHCH2)2", "note": "None up to 923 K in rev-vdW-DF2, r²SCAN+rVV10, optB88-vdW and RPBE. Any metal from the precursor by itself grows at this compound face's rates, though it would soon cover the face, so such growth may be false. That run has only the shared steps, and may crowd the precursor's own O, N or Si differently, so either result may be false. As the precursor lands, a ligand already lets go of much of its hold on the metal, so its binding includes that, and its first barriers aren't those of the whole molecule. Whether a search finds such a form is partly chance, and can make similar precursors' binding differ by over 2 eV. The precursor's carbon has no sink in the model's main runs, so any that stays shuts the face, and limits the growth by assumption. A lack of deposition by the precursor alone, or a window's upper end, is therefore no sign that it's stable. Only bare C atoms and chains become graphite, so any other fragments can jam the face, and delay that by over 100 K. Only thresholds tell the two apart, so it may still rise in step with the dose."}, {"member": "Ni(CH2CHCH2)Cp", "note": "With shared crowding, 823 K. At 275 °C rev-vdW-DF2 favours solid C after Ni(CH2CHCH2)Cp, by 1.60 eV an atom; and C after SiCl4, by 1.66 eV an atom. The model keeps such atoms on top, for another dose to remove, so a real film may be less pure, or that solid. Any metal from the precursor by itself grows at this compound face's rates, though it would soon cover the face, so such growth may be false. As the precursor lands, a ligand already lets go of much of its hold on the metal, so its binding includes that, and its first barriers aren't those of the whole molecule. Whether a search finds such a form is partly chance, and can make similar precursors' binding differ by over 2 eV. The precursor's carbon has no sink in the model's main runs, so any that stays shuts the face, and limits the growth by assumption. A lack of deposition by the precursor alone, or a window's upper end, is therefore no sign that it's stable. In the other limit, if its carbon can also become graphite with no barrier, which may be too easy, the precursor alone first goes on depositing at 475 °C in rev-vdW-DF2. Only bare C atoms and chains become graphite, so any other fragments can jam the face, and delay that by over 100 K.", "rev-vdW-DF2": 423.0, "r²SCAN+rVV10": 523.0, "optB88-vdW": 448.0, "RPBE": 898.0}, {"member": "Ni(CO)4", "note": "None up to 923 K in rev-vdW-DF2, r²SCAN+rVV10, optB88-vdW and RPBE. Any metal from the precursor by itself grows at this compound face's rates, though it would soon cover the face, so such growth may be false. The precursor's carbon has no sink in the model's main runs, so any that stays shuts the face, and limits the growth by assumption. A lack of deposition by the precursor alone, or a window's upper end, is therefore no sign that it's stable. In the other limit, if its carbon can also become graphite with no barrier, which may be too easy, the precursor alone first goes on depositing at 50 °C in rev-vdW-DF2. Only bare C atoms and chains become graphite, so any other fragments can jam the face, and delay that by over 100 K."}, {"member": "Ni(EtCp)2", "note": "None up to 923 K in RPBE. With shared crowding, none. The model keeps such atoms on top, for another dose to remove, so a real film may be less pure, or that solid. Any metal from the precursor by itself grows at this compound face's rates, though it would soon cover the face, so such growth may be false. At 600 to 650 °C in rev-vdW-DF2 the deposit rises in step with the precursor's dose, though the precursor alone deposits almost nothing. That run has only the shared steps, and may crowd the precursor's own O, N or Si differently, so either result may be false. The precursor's carbon has no sink in the model's main runs, so any that stays shuts the face, and limits the growth by assumption. A lack of deposition by the precursor alone, or a window's upper end, is therefore no sign that it's stable. In the other limit, if its carbon can also become graphite with no barrier, which may be too easy, the precursor alone first goes on depositing at 225 °C in rev-vdW-DF2. Only bare C atoms and chains become graphite, so any other fragments can jam the face, and delay that by over 100 K. In rev-vdW-DF2 at 350 °C a dose converts or removes nearly all of the main solid in the one layer within reach, so with a deeper reach it might go on.", "rev-vdW-DF2": 373.0, "r²SCAN+rVV10": 673.0, "optB88-vdW": 423.0}, {"member": "Ni(Me-amd)2", "note": "None up to 923 K in rev-vdW-DF2, r²SCAN+rVV10, optB88-vdW and RPBE. Any metal from the precursor by itself grows at this compound face's rates, though it would soon cover the face, so such growth may be false. As the precursor lands, a ligand already lets go of much of its hold on the metal, so its binding includes that, and its first barriers aren't those of the whole molecule. Whether a search finds such a form is partly chance, and can make similar precursors' binding differ by over 2 eV. The precursor's carbon has no sink in the model's main runs, so any that stays shuts the face, and limits the growth by assumption. A lack of deposition by the precursor alone, or a window's upper end, is therefore no sign that it's stable. In the other limit, if its carbon can also become graphite with no barrier, which may be too easy, the precursor alone first goes on depositing at 50 °C in rev-vdW-DF2. Only bare C atoms and chains become graphite, so any other fragments can jam the face, and delay that by over 100 K."}, {"member": "Ni(PF3)4", "note": "None up to 923 K in RPBE. With shared crowding, 373 K. Any metal from the precursor by itself grows at this compound face's rates, though it would soon cover the face, so such growth may be false. Only thresholds tell the two apart, so it may still rise in step with the dose.", "rev-vdW-DF2": 423.0, "r²SCAN+rVV10": 498.0, "optB88-vdW": 448.0}, {"member": "Ni(dmap)2", "note": "None up to 923 K in RPBE. With shared crowding, none. The cycles already deposit from 423 K in optB88-vdW (solid SiO2), and only the favouring of that solid keeps this from counting. How much of it would form wasn't calculated. Any metal from the precursor by itself grows at this compound face's rates, though it would soon cover the face, so such growth may be false. The precursor's carbon has no sink in the model's main runs, so any that stays shuts the face, and limits the growth by assumption. A lack of deposition by the precursor alone, or a window's upper end, is therefore no sign that it's stable. In the other limit, if its carbon can also become graphite with no barrier, which may be too easy, the precursor alone first goes on depositing at 425 °C in rev-vdW-DF2. Only bare C atoms and chains become graphite, so any other fragments can jam the face, and delay that by over 100 K. At 100 °C in r²SCAN+rVV10 the cycles don't settle, but swing, and their mean is given. Such swings need the model's uniform layer, and may not be real.", "rev-vdW-DF2": 698.0, "r²SCAN+rVV10": 423.0, "optB88-vdW": 723.0}, {"member": "Ni(iPr-amd)2", "note": "None up to 923 K in rev-vdW-DF2, r²SCAN+rVV10, optB88-vdW and RPBE. The cycles already deposit from 498 K in r²SCAN+rVV10 (solid Si3N4), and only the favouring of that solid keeps this from counting. How much of it would form wasn't calculated. Any metal from the precursor by itself grows at this compound face's rates, though it would soon cover the face, so such growth may be false. The precursor's carbon has no sink in the model's main runs, so any that stays shuts the face, and limits the growth by assumption. A lack of deposition by the precursor alone, or a window's upper end, is therefore no sign that it's stable. Only bare C atoms and chains become graphite, so any other fragments can jam the face, and delay that by over 100 K."}, {"member": "Ni(iPr-dad)2", "note": "None up to 923 K in RPBE. With shared crowding, 498 K. The cycles already deposit from 473 K in r²SCAN+rVV10 (solid Si3N4) and 423 K in optB88-vdW (solid Si3N4), and only the favouring of that solid keeps this from counting. How much of it would form wasn't calculated. At 350 °C rev-vdW-DF2 favours solid C after Ni(iPr-dad)2, by 1.23 eV an atom; and C after SiCl4, by 1.05 eV an atom. The model keeps such atoms on top, for another dose to remove, so a real film may be less pure, or that solid. Any metal from the precursor by itself grows at this compound face's rates, though it would soon cover the face, so such growth may be false. At 250 to 275 °C in optB88-vdW the deposit rises in step with the precursor's dose, though the precursor alone deposits almost nothing. That run has only the shared steps, and may crowd the precursor's own O, N or Si differently, so either result may be false. The precursor's carbon has no sink in the model's main runs, so any that stays shuts the face, and limits the growth by assumption. A lack of deposition by the precursor alone, or a window's upper end, is therefore no sign that it's stable. In the other limit, if its carbon can also become graphite with no barrier, which may be too easy, the precursor alone first goes on depositing at 225 °C in rev-vdW-DF2. Only bare C atoms and chains become graphite, so any other fragments can jam the face, and delay that by over 100 K. Growth counts as self-limited at 325 to 600 °C in r²SCAN+rVV10, though it's unlimited at a lower temperature. Only thresholds tell the two apart, so it may still rise in step with the dose. In rev-vdW-DF2 at 325 to 400 °C a dose converts or removes nearly all of the main solid in the one layer within reach, so with a deeper reach it might go on.", "rev-vdW-DF2": 548.0, "r²SCAN+rVV10": 598.0, "optB88-vdW": 498.0}, {"member": "Ni(tmeda)Cl2", "note": "With shared crowding, none. The model keeps such atoms on top, for another dose to remove, so a real film may be less pure, or that solid. Any metal from the precursor by itself grows at this compound face's rates, though it would soon cover the face, so such growth may be false. The precursor's carbon has no sink in the model's main runs, so any that stays shuts the face, and limits the growth by assumption. A lack of deposition by the precursor alone, or a window's upper end, is therefore no sign that it's stable. In the other limit, if its carbon can also become graphite with no barrier, which may be too easy, the precursor alone first goes on depositing at 350 °C in rev-vdW-DF2. Only bare C atoms and chains become graphite, so any other fragments can jam the face, and delay that by over 100 K. NiCl2 leaves as fast as its vapour pressure in the model allows at 350 to 425 °C in r²SCAN+rVV10. That rate is an upper bound, and the pressure can be several powers of ten off, so any etching, onset or end of growth there is unsure. Each functional takes free Ni(tmeda)Cl2 at its own lowest spin, with 0 unpaired electrons in rev-vdW-DF2, but 2 in r²SCAN+rVV10 and 2 in RPBE. On the face they all began from rev-vdW-DF2's spin, so one that favours another may bind it too weakly, by up to several tenths of an eV. It counts as the film because the whole deposit is within 9 at.% of its composition.", "rev-vdW-DF2": 348.0, "r²SCAN+rVV10": 348.0, "optB88-vdW": 398.0, "RPBE": 823.0}, {"member": "NiCl2", "note": "None up to 923 K in RPBE. With shared crowding, 923 K. The model keeps such atoms on top, for another dose to remove, so a real film may be less pure, or that solid. For this halide the functionals may err downhill. rev-vdW-DF2's enthalpy of NiCl2(g) → Ni(s) + Cl2(g) at 25 °C is 0.29 eV, 63% under CCSD(T)'s 0.78 (which uses the metal's measured sublimation), and optB88-vdW's is near it. So their growth, above all by the precursor alone, may be false or begin too cold. Any metal from the precursor by itself grows at this compound face's rates, though it would soon cover the face, so such growth may be false. In rev-vdW-DF2 NiCl2's dose is over 10,000 times its vapour pressure at 50 to 275 °C, so it would probably just condense there. The model doesn't let it, so any growth there may be false. It counts as the film because the whole deposit is within 9 at.% of its composition.", "rev-vdW-DF2": 398.0, "r²SCAN+rVV10": 398.0, "optB88-vdW": 398.0}, {"member": "NiCp(NO)", "note": "None up to 923 K in RPBE. With shared crowding, none. The cycles already deposit from 373 K in rev-vdW-DF2 (solid SiO2), 398 K in r²SCAN+rVV10 (solid SiO2) and 423 K in optB88-vdW (solid SiO2), and only the favouring of that solid keeps this from counting. How much of it would form wasn't calculated. At 275 °C rev-vdW-DF2 favours solid C after NiCp(NO), by 0.44 eV an atom; and C after SiCl4, by 0.52 eV an atom. The model keeps such atoms on top, for another dose to remove, so a real film may be less pure, or that solid. As the precursor lands, a ligand already lets go of much of its hold on the metal, so its binding includes that, and its first barriers aren't those of the whole molecule. Whether a search finds such a form is partly chance, and can make similar precursors' binding differ by over 2 eV. The precursor's carbon has no sink in the model's main runs, so any that stays shuts the face, and limits the growth by assumption. A lack of deposition by the precursor alone, or a window's upper end, is therefore no sign that it's stable. In the other limit, if its carbon can also become graphite with no barrier, which may be too easy, the precursor alone first goes on depositing at 475 °C in rev-vdW-DF2. Only bare C atoms and chains become graphite, so any other fragments can jam the face, and delay that by over 100 K. In rev-vdW-DF2 at 275 °C more of the metal goes into Ni3Si than into Ni2Si. It counts as the film because the whole deposit is within 9 at.% of its composition. Such swings need the model's uniform layer, and may not be real.", "rev-vdW-DF2": 423.0, "r²SCAN+rVV10": 448.0, "optB88-vdW": 473.0}, {"member": "NiCp2", "note": "None up to 923 K in RPBE. With shared crowding, 773 K. At 300 °C rev-vdW-DF2 favours solid C after NiCp2, by 1.28 eV an atom; and C after SiCl4, by 1.05 eV an atom. The model keeps such atoms on top, for another dose to remove, so a real film may be less pure, or that solid. The precursor's carbon has no sink in the model's main runs, so any that stays shuts the face, and limits the growth by assumption. A lack of deposition by the precursor alone, or a window's upper end, is therefore no sign that it's stable. In the other limit, if its carbon can also become graphite with no barrier, which may be too easy, the precursor alone first goes on depositing at 450 °C in rev-vdW-DF2. Only bare C atoms and chains become graphite, so any other fragments can jam the face, and delay that by over 100 K. In rev-vdW-DF2 at 300 to 400 °C a dose converts or removes nearly all of the main solid in the one layer within reach, so with a deeper reach it might go on.", "rev-vdW-DF2": 448.0, "r²SCAN+rVV10": 423.0, "optB88-vdW": 423.0}], "agreement": {"margin": 25.0, "all methods but RPBE": {"on_each_member's_sign": {"agree": 9, "disagree": 0}, "on_each_pair's_order": {"agree": 9, "disagree": 9, "too_close_to_tell": 18}}, "all methods": {"on_each_member's_sign": {"agree": 9, "disagree": 0}, "on_each_pair's_order": {"agree": 9, "disagree": 9, "too_close_to_tell": 18}}, "r²SCAN+rVV10 against rev-vdW-DF2": {"on_each_member's_sign": {"agree": 9, "disagree": 0}, "on_each_pair's_order": {"agree": 12, "disagree": 9, "too_close_to_tell": 15}, "mean_difference": 27.8, "mean_absolute_difference_as_percent_of_the_mean_size": 20.8, "mean_absolute_difference_in_changes_between_members_as_percent_of_their_mean_size": 142.0}, "optB88-vdW against rev-vdW-DF2": {"on_each_member's_sign": {"agree": 9, "disagree": 0}, "on_each_pair's_order": {"agree": 18, "disagree": 0, "too_close_to_tell": 18}, "mean_difference": 16.7, "mean_absolute_difference_as_percent_of_the_mean_size": 7.3, "mean_absolute_difference_in_changes_between_members_as_percent_of_their_mean_size": 35.8}, "RPBE against rev-vdW-DF2": {"on_each_member's_sign": {"agree": 2, "disagree": 0}, "on_each_pair's_order": {"agree": 1, "disagree": 0}, "mean_difference": 475.0, "mean_absolute_difference_as_percent_of_the_mean_size": 123.2, "mean_absolute_difference_in_changes_between_members_as_percent_of_their_mean_size": 0.0}}}, {"quantity": "the lowest temperature at which the precursor by itself goes on depositing its metal, or a carbide, nitride, oxide or phosphide of it, in K", "methods_and_checks": ["Our own mean-field simulations of thermal ALD on one face of the film, every 25 °C from 50 to 650 °C, with rate constants from plane-wave DFT: rev-vdW-DF2's structures and vibrations, and each functional's single points. Doses are 10 Pa of the precursor for 2 s and 100 Pa of each co-reactant for 10 s. optB88-vdW is close kin to rev-vdW-DF2, and RPBE has no dispersion, which can give a molecule a false barrier to landing. The model has only the film's own surface and buries free carbon only where a quantity says so, so it can miss the decomposition that ends a real window. It assumes that by-products never return, so that an uphill cycle can run, that a dose of Si or B limits itself, and that just one layer of a compound film can react in a cycle, and mixes freely. It also assumes that H and a co-reactant's own species don't crowd the precursor's, though in DFT's layers they do. Many windows rest on that, so a note gives rev-vdW-DF2's value with shared crowding where it differs. Each cycle has its own list of steps, whose choice can change a carbon-bearing precursor's growth hundreds of times, and decide whether there is any. A full layer can jam, since a step's products need their whole size in it, which can give a false lack of growth. Growth counts as the film's where it's near its composition, the precursor doesn't go on depositing with its residues, and no one foreign solid stays favoured, with over one atom a nm² of its foreign elements on the face, through all the doses (in unlimited growth, the precursor's) of the last cycle, or of most of the last ones where they swing. One usually is after some dose, so a real film may be impure. Growth doesn't count as self-limited where a longer dose of the precursor, or of a co-reactant with Al or Zn, was found to raise the deposit steeply, to several layers. All four functionals put every checked deposition from a halide, a carbonyl or RuO4 too far uphill, by about half of its enthalpy's mean size, so a lack of growth, or etching, may be false even where they agree. This model missed our pass mark against published processes (70% of each outcome right, and temperatures within 50 K, better than guessing their median and 75% in order). So did an earlier version, whose cases guided its changes. It ran at its own doses, on flat faces, and is fitted to no case, but wasn't built blind to any. Growth counted, self-limited or not, at any temperature that the paper tried, unless one foreign solid stayed favoured. The figures are rev-vdW-DF2's. Its new cases are too few for a pass. Of 6 processes that grew the metal, it grew it in 3, but all of those are just old cases with one more dose. In 6 that grew an oxide or a nitride, it grew no metal, but nothing else either. For 7 precursors, its temperatures of decomposition were a mean 219 K from the published ones (42% of the absolute temperature; +162 K with its sign), or 120 K (23%; +40 K) if their carbon can become graphite, against 85 K for guessing their median. Many of the published ones are only upper bounds, and one is disputed. On the old cases, which are no test of the changes, it grew the metal in 19 of the 24 that did (RPBE in 4, and rev-vdW-DF2 in 2 if every adsorbate crowds every other), and wrongly in 3 of the 11 that didn't. It was off by 78 K (16%; +58 K) in 18 lowest reported temperatures of growth, against 47 K for guessing, and by 267 K (50%; +255 K) in 8 of decomposition, or 126 K (24%; +37 K) with graphite, against 86 K. Temperatures outside 50 to 650 °C count as those ends, and without graphite 9 of the 15 precursors didn't decompose below 650 °C. Most of the processes that grew the metal burn the ligands of Ru, Rh or Ir, and none confirms the model's growth from a chloride, or of a silicide or an aluminide. The model also missed our pass mark on published processes for Co, Cu, Ni, Pt, W and four nitrides, with no silicide or aluminide among them. They were listed beforehand, but the model was then changed after runs on closely related cycles, and a few weren't calculated. In rev-vdW-DF2 it grew the metal in 13 of 15 that did (7 if every adsorbate crowds every other, and 4 in RPBE), though two of those were only a Cu precursor's own decomposition. The count stayed at 13 until more of nitrogen's steps were added, which made it 14, but that came after these results had been seen, so the gain is no test. It grew the metal in just 2 of 12 more that had been set aside as poorer tests. It grew a conducting nitride in 2 of 10 that did, and only from 450 °C. Of 28 that gave an oxide, another nitride or nothing, it wrongly grew the conductor in 11 (4 with that crowding), and nothing in 14. With O₂ or O₃ as the only co-reactant, all 12 processes of Co, Cu, Ni and W really gave oxides, but it gave the metal in 7. It was off by a mean 122 K (23% of the absolute temperature; +89 K with its sign) in 11 lowest reported temperatures of growth, most of all on the nitrides, against 79 K for guessing their median. In 11 temperatures of decomposition, many only bounds and none on Cu or Ni, it was off by 264 K (51%; +264 K), or 135 K (26%; +84 K) with graphite, against 66 K. Those figures count as 650 °C the 2 that didn't grow below that, and the 7 that didn't decompose (1 with graphite)."], "members": [{"member": "Ni(CH2CHCH2)2", "note": "With shared crowding, 323 K. Any metal from the precursor by itself grows at this compound face's rates, though it would soon cover the face, so such growth may be false. That run has only the shared steps, and may crowd the precursor's own O, N or Si differently, so either result may be false. As the precursor lands, a ligand already lets go of much of its hold on the metal, so its binding includes that, and its first barriers aren't those of the whole molecule. Whether a search finds such a form is partly chance, and can make similar precursors' binding differ by over 2 eV. The precursor's carbon has no sink in the model's main runs, so any that stays shuts the face, and limits the growth by assumption. A lack of deposition by the precursor alone, or a window's upper end, is therefore no sign that it's stable. Only bare C atoms and chains become graphite, so any other fragments can jam the face, and delay that by over 100 K.", "rev-vdW-DF2": 398.0, "r²SCAN+rVV10": 423.0, "optB88-vdW": 398.0, "RPBE": 373.0}, {"member": "Ni(CH2CHCH2)Cp", "note": "No temperature can be given in rev-vdW-DF2, optB88-vdW and RPBE. With shared crowding, 673 K. Any metal from the precursor by itself grows at this compound face's rates, though it would soon cover the face, so such growth may be false. As the precursor lands, a ligand already lets go of much of its hold on the metal, so its binding includes that, and its first barriers aren't those of the whole molecule. Whether a search finds such a form is partly chance, and can make similar precursors' binding differ by over 2 eV. The precursor's carbon has no sink in the model's main runs, so any that stays shuts the face, and limits the growth by assumption. A lack of deposition by the precursor alone, or a window's upper end, is therefore no sign that it's stable. In the other limit, if its carbon can also become graphite with no barrier, which may be too easy, the precursor alone first goes on depositing at 475 °C in rev-vdW-DF2. Only bare C atoms and chains become graphite, so any other fragments can jam the face, and delay that by over 100 K.", "r²SCAN+rVV10": 873.0}, {"member": "Ni(CO)4", "note": "Perhaps lower in rev-vdW-DF2, r²SCAN+rVV10, optB88-vdW and RPBE. Any metal from the precursor by itself grows at this compound face's rates, though it would soon cover the face, so such growth may be false. The precursor's carbon has no sink in the model's main runs, so any that stays shuts the face, and limits the growth by assumption. A lack of deposition by the precursor alone, or a window's upper end, is therefore no sign that it's stable. In the other limit, if its carbon can also become graphite with no barrier, which may be too easy, the precursor alone first goes on depositing at 50 °C in rev-vdW-DF2. Only bare C atoms and chains become graphite, so any other fragments can jam the face, and delay that by over 100 K.", "rev-vdW-DF2": 323.0, "r²SCAN+rVV10": 323.0, "optB88-vdW": 323.0, "RPBE": 323.0}, {"member": "Ni(EtCp)2", "note": "No temperature can be given in r²SCAN+rVV10 and RPBE. Any metal from the precursor by itself grows at this compound face's rates, though it would soon cover the face, so such growth may be false. At 600 to 650 °C in rev-vdW-DF2 the deposit rises in step with the precursor's dose, though the precursor alone deposits almost nothing. That run has only the shared steps, and may crowd the precursor's own O, N or Si differently, so either result may be false. The precursor's carbon has no sink in the model's main runs, so any that stays shuts the face, and limits the growth by assumption. A lack of deposition by the precursor alone, or a window's upper end, is therefore no sign that it's stable. In the other limit, if its carbon can also become graphite with no barrier, which may be too easy, the precursor alone first goes on depositing at 225 °C in rev-vdW-DF2. Only bare C atoms and chains become graphite, so any other fragments can jam the face, and delay that by over 100 K.", "rev-vdW-DF2": 498.0, "optB88-vdW": 498.0}, {"member": "Ni(Me-amd)2", "note": "Perhaps lower in rev-vdW-DF2, r²SCAN+rVV10, optB88-vdW and RPBE. Any metal from the precursor by itself grows at this compound face's rates, though it would soon cover the face, so such growth may be false. As the precursor lands, a ligand already lets go of much of its hold on the metal, so its binding includes that, and its first barriers aren't those of the whole molecule. Whether a search finds such a form is partly chance, and can make similar precursors' binding differ by over 2 eV. The precursor's carbon has no sink in the model's main runs, so any that stays shuts the face, and limits the growth by assumption. A lack of deposition by the precursor alone, or a window's upper end, is therefore no sign that it's stable. In the other limit, if its carbon can also become graphite with no barrier, which may be too easy, the precursor alone first goes on depositing at 50 °C in rev-vdW-DF2. Only bare C atoms and chains become graphite, so any other fragments can jam the face, and delay that by over 100 K.", "rev-vdW-DF2": 323.0, "r²SCAN+rVV10": 323.0, "optB88-vdW": 323.0, "RPBE": 323.0}, {"member": "Ni(PF3)4", "note": "None up to 923 K in RPBE. Perhaps lower in r²SCAN+rVV10. Any metal from the precursor by itself grows at this compound face's rates, though it would soon cover the face, so such growth may be false.", "rev-vdW-DF2": 348.0, "r²SCAN+rVV10": 323.0, "optB88-vdW": 348.0}, {"member": "Ni(dmap)2", "note": "No temperature can be given in RPBE. With shared crowding, 323 K. Any metal from the precursor by itself grows at this compound face's rates, though it would soon cover the face, so such growth may be false. The precursor's carbon has no sink in the model's main runs, so any that stays shuts the face, and limits the growth by assumption. A lack of deposition by the precursor alone, or a window's upper end, is therefore no sign that it's stable. In the other limit, if its carbon can also become graphite with no barrier, which may be too easy, the precursor alone first goes on depositing at 425 °C in rev-vdW-DF2. Only bare C atoms and chains become graphite, so any other fragments can jam the face, and delay that by over 100 K.", "rev-vdW-DF2": 698.0, "r²SCAN+rVV10": 748.0, "optB88-vdW": 723.0}, {"member": "Ni(iPr-amd)2", "note": "No temperature can be given in RPBE. Perhaps lower in optB88-vdW. With shared crowding, 323 K. Any metal from the precursor by itself grows at this compound face's rates, though it would soon cover the face, so such growth may be false. The precursor's carbon has no sink in the model's main runs, so any that stays shuts the face, and limits the growth by assumption. A lack of deposition by the precursor alone, or a window's upper end, is therefore no sign that it's stable. Only bare C atoms and chains become graphite, so any other fragments can jam the face, and delay that by over 100 K.", "rev-vdW-DF2": 473.0, "r²SCAN+rVV10": 548.0, "optB88-vdW": 323.0}, {"member": "Ni(iPr-dad)2", "note": "No temperature can be given in RPBE. With shared crowding, 523 K. Any metal from the precursor by itself grows at this compound face's rates, though it would soon cover the face, so such growth may be false. At 250 to 275 °C in optB88-vdW the deposit rises in step with the precursor's dose, though the precursor alone deposits almost nothing. That run has only the shared steps, and may crowd the precursor's own O, N or Si differently, so either result may be false. The precursor's carbon has no sink in the model's main runs, so any that stays shuts the face, and limits the growth by assumption. A lack of deposition by the precursor alone, or a window's upper end, is therefore no sign that it's stable. In the other limit, if its carbon can also become graphite with no barrier, which may be too easy, the precursor alone first goes on depositing at 225 °C in rev-vdW-DF2. Only bare C atoms and chains become graphite, so any other fragments can jam the face, and delay that by over 100 K.", "rev-vdW-DF2": 498.0, "r²SCAN+rVV10": 548.0, "optB88-vdW": 473.0}, {"member": "Ni(tmeda)Cl2", "note": "With shared crowding, 673 K. Any metal from the precursor by itself grows at this compound face's rates, though it would soon cover the face, so such growth may be false. The precursor's carbon has no sink in the model's main runs, so any that stays shuts the face, and limits the growth by assumption. A lack of deposition by the precursor alone, or a window's upper end, is therefore no sign that it's stable. In the other limit, if its carbon can also become graphite with no barrier, which may be too easy, the precursor alone first goes on depositing at 350 °C in rev-vdW-DF2. Only bare C atoms and chains become graphite, so any other fragments can jam the face, and delay that by over 100 K. NiCl2 leaves as fast as its vapour pressure in the model allows at 350 to 375 °C in r²SCAN+rVV10. That rate is an upper bound, and the pressure can be several powers of ten off, so any etching, onset or end of growth there is unsure. Each functional takes free Ni(tmeda)Cl2 at its own lowest spin, with 0 unpaired electrons in rev-vdW-DF2, but 2 in r²SCAN+rVV10 and 2 in RPBE. On the face they all began from rev-vdW-DF2's spin, so one that favours another may bind it too weakly, by up to several tenths of an eV.", "rev-vdW-DF2": 623.0, "r²SCAN+rVV10": 723.0, "optB88-vdW": 673.0, "RPBE": 848.0}, {"member": "NiCl2", "note": "For this halide the functionals may err downhill. rev-vdW-DF2's enthalpy of NiCl2(g) → Ni(s) + Cl2(g) at 25 °C is 0.29 eV, 63% under CCSD(T)'s 0.78 (which uses the metal's measured sublimation), and optB88-vdW's is near it. So their growth, above all by the precursor alone, may be false or begin too cold. Any metal from the precursor by itself grows at this compound face's rates, though it would soon cover the face, so such growth may be false. In rev-vdW-DF2 NiCl2's dose is over 10,000 times its vapour pressure at 50 to 275 °C, so it would probably just condense there. The model doesn't let it, so any growth there may be false.", "rev-vdW-DF2": 448.0, "r²SCAN+rVV10": 923.0, "optB88-vdW": 498.0, "RPBE": 898.0}, {"member": "NiCp(NO)", "note": "No temperature can be given in rev-vdW-DF2, r²SCAN+rVV10, optB88-vdW and RPBE. With shared crowding, 798 K. As the precursor lands, a ligand already lets go of much of its hold on the metal, so its binding includes that, and its first barriers aren't those of the whole molecule. Whether a search finds such a form is partly chance, and can make similar precursors' binding differ by over 2 eV. The precursor's carbon has no sink in the model's main runs, so any that stays shuts the face, and limits the growth by assumption. A lack of deposition by the precursor alone, or a window's upper end, is therefore no sign that it's stable. In the other limit, if its carbon can also become graphite with no barrier, which may be too easy, the precursor alone first goes on depositing at 475 °C in rev-vdW-DF2. Only bare C atoms and chains become graphite, so any other fragments can jam the face, and delay that by over 100 K."}, {"member": "NiCp2", "note": "No temperature can be given in rev-vdW-DF2, r²SCAN+rVV10, optB88-vdW and RPBE. With shared crowding, 798 K. The precursor's carbon has no sink in the model's main runs, so any that stays shuts the face, and limits the growth by assumption. A lack of deposition by the precursor alone, or a window's upper end, is therefore no sign that it's stable. In the other limit, if its carbon can also become graphite with no barrier, which may be too easy, the precursor alone first goes on depositing at 450 °C in rev-vdW-DF2. Only bare C atoms and chains become graphite, so any other fragments can jam the face, and delay that by over 100 K."}], "agreement": {"margin": 25.0, "all methods but RPBE": {"on_each_member's_sign": {"agree": 10, "disagree": 0}, "on_each_pair's_order": {"agree": 29, "disagree": 4, "too_close_to_tell": 12}}, "all methods": {"on_each_member's_sign": {"agree": 10, "disagree": 0}, "on_each_pair's_order": {"agree": 29, "disagree": 4, "too_close_to_tell": 12}}, "r²SCAN+rVV10 against rev-vdW-DF2": {"on_each_member's_sign": {"agree": 9, "disagree": 0}, "on_each_pair's_order": {"agree": 27, "disagree": 3, "too_close_to_tell": 6}, "mean_difference": 83.3, "mean_absolute_difference_as_percent_of_the_mean_size": 19.4, "mean_absolute_difference_in_changes_between_members_as_percent_of_their_mean_size": 89.2}, "optB88-vdW against rev-vdW-DF2": {"on_each_member's_sign": {"agree": 10, "disagree": 0}, "on_each_pair's_order": {"agree": 32, "disagree": 1, "too_close_to_tell": 12}, "mean_difference": -5.0, "mean_absolute_difference_as_percent_of_the_mean_size": 6.5, "mean_absolute_difference_in_changes_between_members_as_percent_of_their_mean_size": 37.4}, "RPBE against rev-vdW-DF2": {"on_each_member's_sign": {"agree": 5, "disagree": 0}, "on_each_pair's_order": {"agree": 8, "disagree": 1, "too_close_to_tell": 1}, "mean_difference": 130.0, "mean_absolute_difference_as_percent_of_the_mean_size": 33.1, "mean_absolute_difference_in_changes_between_members_as_percent_of_their_mean_size": 162.1}}}, {"quantity": "the lowest temperature at which one dose of the precursor by itself leaves a C atom a nm² in broken ligands, in K", "methods_and_checks": ["Our own mean-field simulations of thermal ALD on one face of the film, every 25 °C from 50 to 650 °C, with rate constants from plane-wave DFT: rev-vdW-DF2's structures and vibrations, and each functional's single points. Doses are 10 Pa of the precursor for 2 s and 100 Pa of each co-reactant for 10 s. optB88-vdW is close kin to rev-vdW-DF2, and RPBE has no dispersion, which can give a molecule a false barrier to landing. The model has only the film's own surface and buries free carbon only where a quantity says so, so it can miss the decomposition that ends a real window. It assumes that by-products never return, so that an uphill cycle can run, that a dose of Si or B limits itself, and that just one layer of a compound film can react in a cycle, and mixes freely. It also assumes that H and a co-reactant's own species don't crowd the precursor's, though in DFT's layers they do. Many windows rest on that, so a note gives rev-vdW-DF2's value with shared crowding where it differs. Each cycle has its own list of steps, whose choice can change a carbon-bearing precursor's growth hundreds of times, and decide whether there is any. A full layer can jam, since a step's products need their whole size in it, which can give a false lack of growth. Growth counts as the film's where it's near its composition, the precursor doesn't go on depositing with its residues, and no one foreign solid stays favoured, with over one atom a nm² of its foreign elements on the face, through all the doses (in unlimited growth, the precursor's) of the last cycle, or of most of the last ones where they swing. One usually is after some dose, so a real film may be impure. Growth doesn't count as self-limited where a longer dose of the precursor, or of a co-reactant with Al or Zn, was found to raise the deposit steeply, to several layers. All four functionals put every checked deposition from a halide, a carbonyl or RuO4 too far uphill, by about half of its enthalpy's mean size, so a lack of growth, or etching, may be false even where they agree. This model missed our pass mark against published processes (70% of each outcome right, and temperatures within 50 K, better than guessing their median and 75% in order). So did an earlier version, whose cases guided its changes. It ran at its own doses, on flat faces, and is fitted to no case, but wasn't built blind to any. Growth counted, self-limited or not, at any temperature that the paper tried, unless one foreign solid stayed favoured. The figures are rev-vdW-DF2's. Its new cases are too few for a pass. Of 6 processes that grew the metal, it grew it in 3, but all of those are just old cases with one more dose. In 6 that grew an oxide or a nitride, it grew no metal, but nothing else either. For 7 precursors, its temperatures of decomposition were a mean 219 K from the published ones (42% of the absolute temperature; +162 K with its sign), or 120 K (23%; +40 K) if their carbon can become graphite, against 85 K for guessing their median. Many of the published ones are only upper bounds, and one is disputed. On the old cases, which are no test of the changes, it grew the metal in 19 of the 24 that did (RPBE in 4, and rev-vdW-DF2 in 2 if every adsorbate crowds every other), and wrongly in 3 of the 11 that didn't. It was off by 78 K (16%; +58 K) in 18 lowest reported temperatures of growth, against 47 K for guessing, and by 267 K (50%; +255 K) in 8 of decomposition, or 126 K (24%; +37 K) with graphite, against 86 K. Temperatures outside 50 to 650 °C count as those ends, and without graphite 9 of the 15 precursors didn't decompose below 650 °C. Most of the processes that grew the metal burn the ligands of Ru, Rh or Ir, and none confirms the model's growth from a chloride, or of a silicide or an aluminide. The model also missed our pass mark on published processes for Co, Cu, Ni, Pt, W and four nitrides, with no silicide or aluminide among them. They were listed beforehand, but the model was then changed after runs on closely related cycles, and a few weren't calculated. In rev-vdW-DF2 it grew the metal in 13 of 15 that did (7 if every adsorbate crowds every other, and 4 in RPBE), though two of those were only a Cu precursor's own decomposition. The count stayed at 13 until more of nitrogen's steps were added, which made it 14, but that came after these results had been seen, so the gain is no test. It grew the metal in just 2 of 12 more that had been set aside as poorer tests. It grew a conducting nitride in 2 of 10 that did, and only from 450 °C. Of 28 that gave an oxide, another nitride or nothing, it wrongly grew the conductor in 11 (4 with that crowding), and nothing in 14. With O₂ or O₃ as the only co-reactant, all 12 processes of Co, Cu, Ni and W really gave oxides, but it gave the metal in 7. It was off by a mean 122 K (23% of the absolute temperature; +89 K with its sign) in 11 lowest reported temperatures of growth, most of all on the nitrides, against 79 K for guessing their median. In 11 temperatures of decomposition, many only bounds and none on Cu or Ni, it was off by 264 K (51%; +264 K), or 135 K (26%; +84 K) with graphite, against 66 K. Those figures count as 650 °C the 2 that didn't grow below that, and the 7 that didn't decompose (1 with graphite)."], "members": [{"member": "Ni(CH2CHCH2)2", "note": "Perhaps lower in rev-vdW-DF2, r²SCAN+rVV10, optB88-vdW and RPBE. Any metal from the precursor by itself grows at this compound face's rates, though it would soon cover the face, so such growth may be false. That run has only the shared steps, and may crowd the precursor's own O, N or Si differently, so either result may be false. As the precursor lands, a ligand already lets go of much of its hold on the metal, so its binding includes that, and its first barriers aren't those of the whole molecule. Whether a search finds such a form is partly chance, and can make similar precursors' binding differ by over 2 eV. The precursor's carbon has no sink in the model's main runs, so any that stays shuts the face, and limits the growth by assumption. A lack of deposition by the precursor alone, or a window's upper end, is therefore no sign that it's stable. Only bare C atoms and chains become graphite, so any other fragments can jam the face, and delay that by over 100 K.", "rev-vdW-DF2": 323.0, "r²SCAN+rVV10": 323.0, "optB88-vdW": 323.0, "RPBE": 323.0}, {"member": "Ni(CH2CHCH2)Cp", "note": "Perhaps lower in rev-vdW-DF2, r²SCAN+rVV10, optB88-vdW and RPBE. Any metal from the precursor by itself grows at this compound face's rates, though it would soon cover the face, so such growth may be false. As the precursor lands, a ligand already lets go of much of its hold on the metal, so its binding includes that, and its first barriers aren't those of the whole molecule. Whether a search finds such a form is partly chance, and can make similar precursors' binding differ by over 2 eV. The precursor's carbon has no sink in the model's main runs, so any that stays shuts the face, and limits the growth by assumption. A lack of deposition by the precursor alone, or a window's upper end, is therefore no sign that it's stable. In the other limit, if its carbon can also become graphite with no barrier, which may be too easy, the precursor alone first goes on depositing at 475 °C in rev-vdW-DF2. Only bare C atoms and chains become graphite, so any other fragments can jam the face, and delay that by over 100 K.", "rev-vdW-DF2": 323.0, "r²SCAN+rVV10": 323.0, "optB88-vdW": 323.0, "RPBE": 323.0}, {"member": "Ni(CO)4", "note": "None up to 923 K in rev-vdW-DF2, r²SCAN+rVV10, optB88-vdW and RPBE. Any metal from the precursor by itself grows at this compound face's rates, though it would soon cover the face, so such growth may be false. The precursor's carbon has no sink in the model's main runs, so any that stays shuts the face, and limits the growth by assumption. A lack of deposition by the precursor alone, or a window's upper end, is therefore no sign that it's stable. In the other limit, if its carbon can also become graphite with no barrier, which may be too easy, the precursor alone first goes on depositing at 50 °C in rev-vdW-DF2. Only bare C atoms and chains become graphite, so any other fragments can jam the face, and delay that by over 100 K."}, {"member": "Ni(EtCp)2", "note": "None up to 923 K in RPBE. Perhaps lower in rev-vdW-DF2, r²SCAN+rVV10 and optB88-vdW. Any metal from the precursor by itself grows at this compound face's rates, though it would soon cover the face, so such growth may be false. At 600 to 650 °C in rev-vdW-DF2 the deposit rises in step with the precursor's dose, though the precursor alone deposits almost nothing. That run has only the shared steps, and may crowd the precursor's own O, N or Si differently, so either result may be false. The precursor's carbon has no sink in the model's main runs, so any that stays shuts the face, and limits the growth by assumption. A lack of deposition by the precursor alone, or a window's upper end, is therefore no sign that it's stable. In the other limit, if its carbon can also become graphite with no barrier, which may be too easy, the precursor alone first goes on depositing at 225 °C in rev-vdW-DF2. Only bare C atoms and chains become graphite, so any other fragments can jam the face, and delay that by over 100 K.", "rev-vdW-DF2": 323.0, "r²SCAN+rVV10": 323.0, "optB88-vdW": 323.0}, {"member": "Ni(Me-amd)2", "note": "Perhaps lower in rev-vdW-DF2, r²SCAN+rVV10, optB88-vdW and RPBE. Any metal from the precursor by itself grows at this compound face's rates, though it would soon cover the face, so such growth may be false. As the precursor lands, a ligand already lets go of much of its hold on the metal, so its binding includes that, and its first barriers aren't those of the whole molecule. Whether a search finds such a form is partly chance, and can make similar precursors' binding differ by over 2 eV. The precursor's carbon has no sink in the model's main runs, so any that stays shuts the face, and limits the growth by assumption. A lack of deposition by the precursor alone, or a window's upper end, is therefore no sign that it's stable. In the other limit, if its carbon can also become graphite with no barrier, which may be too easy, the precursor alone first goes on depositing at 50 °C in rev-vdW-DF2. Only bare C atoms and chains become graphite, so any other fragments can jam the face, and delay that by over 100 K.", "rev-vdW-DF2": 323.0, "r²SCAN+rVV10": 323.0, "optB88-vdW": 323.0, "RPBE": 323.0}, {"member": "Ni(dmap)2", "note": "None up to 923 K in RPBE. Perhaps lower in rev-vdW-DF2, r²SCAN+rVV10 and optB88-vdW. With shared crowding, 373 K. Any metal from the precursor by itself grows at this compound face's rates, though it would soon cover the face, so such growth may be false. The precursor's carbon has no sink in the model's main runs, so any that stays shuts the face, and limits the growth by assumption. A lack of deposition by the precursor alone, or a window's upper end, is therefore no sign that it's stable. In the other limit, if its carbon can also become graphite with no barrier, which may be too easy, the precursor alone first goes on depositing at 425 °C in rev-vdW-DF2. Only bare C atoms and chains become graphite, so any other fragments can jam the face, and delay that by over 100 K.", "rev-vdW-DF2": 323.0, "r²SCAN+rVV10": 323.0, "optB88-vdW": 323.0}, {"member": "Ni(iPr-amd)2", "note": "None up to 923 K in RPBE. Perhaps lower in rev-vdW-DF2, r²SCAN+rVV10 and optB88-vdW. Any metal from the precursor by itself grows at this compound face's rates, though it would soon cover the face, so such growth may be false. The precursor's carbon has no sink in the model's main runs, so any that stays shuts the face, and limits the growth by assumption. A lack of deposition by the precursor alone, or a window's upper end, is therefore no sign that it's stable. Only bare C atoms and chains become graphite, so any other fragments can jam the face, and delay that by over 100 K.", "rev-vdW-DF2": 323.0, "r²SCAN+rVV10": 323.0, "optB88-vdW": 323.0}, {"member": "Ni(iPr-dad)2", "note": "None up to 923 K in RPBE. Perhaps lower in rev-vdW-DF2. Any metal from the precursor by itself grows at this compound face's rates, though it would soon cover the face, so such growth may be false. At 250 to 275 °C in optB88-vdW the deposit rises in step with the precursor's dose, though the precursor alone deposits almost nothing. That run has only the shared steps, and may crowd the precursor's own O, N or Si differently, so either result may be false. The precursor's carbon has no sink in the model's main runs, so any that stays shuts the face, and limits the growth by assumption. A lack of deposition by the precursor alone, or a window's upper end, is therefore no sign that it's stable. In the other limit, if its carbon can also become graphite with no barrier, which may be too easy, the precursor alone first goes on depositing at 225 °C in rev-vdW-DF2. Only bare C atoms and chains become graphite, so any other fragments can jam the face, and delay that by over 100 K.", "rev-vdW-DF2": 323.0, "r²SCAN+rVV10": 348.0, "optB88-vdW": 348.0}, {"member": "Ni(tmeda)Cl2", "note": "None up to 923 K in RPBE. With shared crowding, 698 K. Any metal from the precursor by itself grows at this compound face's rates, though it would soon cover the face, so such growth may be false. The precursor's carbon has no sink in the model's main runs, so any that stays shuts the face, and limits the growth by assumption. A lack of deposition by the precursor alone, or a window's upper end, is therefore no sign that it's stable. In the other limit, if its carbon can also become graphite with no barrier, which may be too easy, the precursor alone first goes on depositing at 350 °C in rev-vdW-DF2. Only bare C atoms and chains become graphite, so any other fragments can jam the face, and delay that by over 100 K. NiCl2 leaves as fast as its vapour pressure in the model allows at 350 to 375 °C in r²SCAN+rVV10. That rate is an upper bound, and the pressure can be several powers of ten off, so any etching, onset or end of growth there is unsure. Each functional takes free Ni(tmeda)Cl2 at its own lowest spin, with 0 unpaired electrons in rev-vdW-DF2, but 2 in r²SCAN+rVV10 and 2 in RPBE. On the face they all began from rev-vdW-DF2's spin, so one that favours another may bind it too weakly, by up to several tenths of an eV.", "rev-vdW-DF2": 598.0, "r²SCAN+rVV10": 598.0, "optB88-vdW": 648.0}, {"member": "NiCp(NO)", "note": "With shared crowding, 473 K. As the precursor lands, a ligand already lets go of much of its hold on the metal, so its binding includes that, and its first barriers aren't those of the whole molecule. Whether a search finds such a form is partly chance, and can make similar precursors' binding differ by over 2 eV. The precursor's carbon has no sink in the model's main runs, so any that stays shuts the face, and limits the growth by assumption. A lack of deposition by the precursor alone, or a window's upper end, is therefore no sign that it's stable. In the other limit, if its carbon can also become graphite with no barrier, which may be too easy, the precursor alone first goes on depositing at 475 °C in rev-vdW-DF2. Only bare C atoms and chains become graphite, so any other fragments can jam the face, and delay that by over 100 K.", "rev-vdW-DF2": 398.0, "r²SCAN+rVV10": 423.0, "optB88-vdW": 373.0, "RPBE": 373.0}, {"member": "NiCp2", "note": "None up to 923 K in RPBE. Perhaps lower in rev-vdW-DF2, r²SCAN+rVV10 and optB88-vdW. With shared crowding, 373 K. The precursor's carbon has no sink in the model's main runs, so any that stays shuts the face, and limits the growth by assumption. A lack of deposition by the precursor alone, or a window's upper end, is therefore no sign that it's stable. In the other limit, if its carbon can also become graphite with no barrier, which may be too easy, the precursor alone first goes on depositing at 450 °C in rev-vdW-DF2. Only bare C atoms and chains become graphite, so any other fragments can jam the face, and delay that by over 100 K.", "rev-vdW-DF2": 323.0, "r²SCAN+rVV10": 323.0, "optB88-vdW": 323.0}], "agreement": {"margin": 25.0, "all methods but RPBE": {"on_each_member's_sign": {"agree": 10, "disagree": 0}, "on_each_pair's_order": {"agree": 16, "disagree": 0, "too_close_to_tell": 29}}, "all methods": {"on_each_member's_sign": {"agree": 10, "disagree": 0}, "on_each_pair's_order": {"agree": 16, "disagree": 0, "too_close_to_tell": 29}}, "r²SCAN+rVV10 against rev-vdW-DF2": {"on_each_member's_sign": {"agree": 10, "disagree": 0}, "on_each_pair's_order": {"agree": 17, "disagree": 0, "too_close_to_tell": 28}, "mean_difference": 5.0, "mean_absolute_difference_as_percent_of_the_mean_size": 1.4, "mean_absolute_difference_in_changes_between_members_as_percent_of_their_mean_size": 13.3}, "optB88-vdW against rev-vdW-DF2": {"on_each_member's_sign": {"agree": 10, "disagree": 0}, "on_each_pair's_order": {"agree": 16, "disagree": 0, "too_close_to_tell": 29}, "mean_difference": 5.0, "mean_absolute_difference_as_percent_of_the_mean_size": 2.8, "mean_absolute_difference_in_changes_between_members_as_percent_of_their_mean_size": 28.3}, "RPBE against rev-vdW-DF2": {"on_each_member's_sign": {"agree": 4, "disagree": 0}, "on_each_pair's_order": {"agree": 3, "disagree": 0, "too_close_to_tell": 3}, "mean_difference": -6.25, "mean_absolute_difference_as_percent_of_the_mean_size": 1.8, "mean_absolute_difference_in_changes_between_members_as_percent_of_their_mean_size": 33.3}}}, {"quantity": "the lowest temperature at which the precursor by itself goes on depositing if its carbon can also become graphite with no barrier, in K", "methods_and_checks": ["Our own mean-field simulations of thermal ALD on one face of the film, every 25 °C from 50 to 650 °C, with rate constants from plane-wave DFT: rev-vdW-DF2's structures and vibrations, and each functional's single points. Doses are 10 Pa of the precursor for 2 s and 100 Pa of each co-reactant for 10 s. optB88-vdW is close kin to rev-vdW-DF2, and RPBE has no dispersion, which can give a molecule a false barrier to landing. The model has only the film's own surface and buries free carbon only where a quantity says so, so it can miss the decomposition that ends a real window. It assumes that by-products never return, so that an uphill cycle can run, that a dose of Si or B limits itself, and that just one layer of a compound film can react in a cycle, and mixes freely. It also assumes that H and a co-reactant's own species don't crowd the precursor's, though in DFT's layers they do. Many windows rest on that, so a note gives rev-vdW-DF2's value with shared crowding where it differs. Each cycle has its own list of steps, whose choice can change a carbon-bearing precursor's growth hundreds of times, and decide whether there is any. A full layer can jam, since a step's products need their whole size in it, which can give a false lack of growth. Growth counts as the film's where it's near its composition, the precursor doesn't go on depositing with its residues, and no one foreign solid stays favoured, with over one atom a nm² of its foreign elements on the face, through all the doses (in unlimited growth, the precursor's) of the last cycle, or of most of the last ones where they swing. One usually is after some dose, so a real film may be impure. Growth doesn't count as self-limited where a longer dose of the precursor, or of a co-reactant with Al or Zn, was found to raise the deposit steeply, to several layers. All four functionals put every checked deposition from a halide, a carbonyl or RuO4 too far uphill, by about half of its enthalpy's mean size, so a lack of growth, or etching, may be false even where they agree. This model missed our pass mark against published processes (70% of each outcome right, and temperatures within 50 K, better than guessing their median and 75% in order). So did an earlier version, whose cases guided its changes. It ran at its own doses, on flat faces, and is fitted to no case, but wasn't built blind to any. Growth counted, self-limited or not, at any temperature that the paper tried, unless one foreign solid stayed favoured. The figures are rev-vdW-DF2's. Its new cases are too few for a pass. Of 6 processes that grew the metal, it grew it in 3, but all of those are just old cases with one more dose. In 6 that grew an oxide or a nitride, it grew no metal, but nothing else either. For 7 precursors, its temperatures of decomposition were a mean 219 K from the published ones (42% of the absolute temperature; +162 K with its sign), or 120 K (23%; +40 K) if their carbon can become graphite, against 85 K for guessing their median. Many of the published ones are only upper bounds, and one is disputed. On the old cases, which are no test of the changes, it grew the metal in 19 of the 24 that did (RPBE in 4, and rev-vdW-DF2 in 2 if every adsorbate crowds every other), and wrongly in 3 of the 11 that didn't. It was off by 78 K (16%; +58 K) in 18 lowest reported temperatures of growth, against 47 K for guessing, and by 267 K (50%; +255 K) in 8 of decomposition, or 126 K (24%; +37 K) with graphite, against 86 K. Temperatures outside 50 to 650 °C count as those ends, and without graphite 9 of the 15 precursors didn't decompose below 650 °C. Most of the processes that grew the metal burn the ligands of Ru, Rh or Ir, and none confirms the model's growth from a chloride, or of a silicide or an aluminide. The model also missed our pass mark on published processes for Co, Cu, Ni, Pt, W and four nitrides, with no silicide or aluminide among them. They were listed beforehand, but the model was then changed after runs on closely related cycles, and a few weren't calculated. In rev-vdW-DF2 it grew the metal in 13 of 15 that did (7 if every adsorbate crowds every other, and 4 in RPBE), though two of those were only a Cu precursor's own decomposition. The count stayed at 13 until more of nitrogen's steps were added, which made it 14, but that came after these results had been seen, so the gain is no test. It grew the metal in just 2 of 12 more that had been set aside as poorer tests. It grew a conducting nitride in 2 of 10 that did, and only from 450 °C. Of 28 that gave an oxide, another nitride or nothing, it wrongly grew the conductor in 11 (4 with that crowding), and nothing in 14. With O₂ or O₃ as the only co-reactant, all 12 processes of Co, Cu, Ni and W really gave oxides, but it gave the metal in 7. It was off by a mean 122 K (23% of the absolute temperature; +89 K with its sign) in 11 lowest reported temperatures of growth, most of all on the nitrides, against 79 K for guessing their median. In 11 temperatures of decomposition, many only bounds and none on Cu or Ni, it was off by 264 K (51%; +264 K), or 135 K (26%; +84 K) with graphite, against 66 K. Those figures count as 650 °C the 2 that didn't grow below that, and the 7 that didn't decompose (1 with graphite)."], "members": [{"member": "Ni(CH2CHCH2)2", "note": "With shared crowding, 323 K. Any metal from the precursor by itself grows at this compound face's rates, though it would soon cover the face, so such growth may be false. That run has only the shared steps, and may crowd the precursor's own O, N or Si differently, so either result may be false. As the precursor lands, a ligand already lets go of much of its hold on the metal, so its binding includes that, and its first barriers aren't those of the whole molecule. Whether a search finds such a form is partly chance, and can make similar precursors' binding differ by over 2 eV. The precursor's carbon has no sink in the model's main runs, so any that stays shuts the face, and limits the growth by assumption. A lack of deposition by the precursor alone, or a window's upper end, is therefore no sign that it's stable. Only bare C atoms and chains become graphite, so any other fragments can jam the face, and delay that by over 100 K.", "rev-vdW-DF2": 398.0, "r²SCAN+rVV10": 423.0, "optB88-vdW": 398.0, "RPBE": 373.0}, {"member": "Ni(CH2CHCH2)Cp", "note": "With shared crowding, 673 K. Any metal from the precursor by itself grows at this compound face's rates, though it would soon cover the face, so such growth may be false. As the precursor lands, a ligand already lets go of much of its hold on the metal, so its binding includes that, and its first barriers aren't those of the whole molecule. Whether a search finds such a form is partly chance, and can make similar precursors' binding differ by over 2 eV. The precursor's carbon has no sink in the model's main runs, so any that stays shuts the face, and limits the growth by assumption. A lack of deposition by the precursor alone, or a window's upper end, is therefore no sign that it's stable. In the other limit, if its carbon can also become graphite with no barrier, which may be too easy, the precursor alone first goes on depositing at 475 °C in rev-vdW-DF2. Only bare C atoms and chains become graphite, so any other fragments can jam the face, and delay that by over 100 K.", "rev-vdW-DF2": 748.0, "r²SCAN+rVV10": 773.0, "optB88-vdW": 748.0, "RPBE": 748.0}, {"member": "Ni(CO)4", "note": "Perhaps lower in rev-vdW-DF2, r²SCAN+rVV10, optB88-vdW and RPBE. Any metal from the precursor by itself grows at this compound face's rates, though it would soon cover the face, so such growth may be false. The precursor's carbon has no sink in the model's main runs, so any that stays shuts the face, and limits the growth by assumption. A lack of deposition by the precursor alone, or a window's upper end, is therefore no sign that it's stable. In the other limit, if its carbon can also become graphite with no barrier, which may be too easy, the precursor alone first goes on depositing at 50 °C in rev-vdW-DF2. Only bare C atoms and chains become graphite, so any other fragments can jam the face, and delay that by over 100 K.", "rev-vdW-DF2": 323.0, "r²SCAN+rVV10": 323.0, "optB88-vdW": 323.0, "RPBE": 323.0}, {"member": "Ni(EtCp)2", "note": "No temperature can be given in RPBE. Any metal from the precursor by itself grows at this compound face's rates, though it would soon cover the face, so such growth may be false. At 600 to 650 °C in rev-vdW-DF2 the deposit rises in step with the precursor's dose, though the precursor alone deposits almost nothing. That run has only the shared steps, and may crowd the precursor's own O, N or Si differently, so either result may be false. The precursor's carbon has no sink in the model's main runs, so any that stays shuts the face, and limits the growth by assumption. A lack of deposition by the precursor alone, or a window's upper end, is therefore no sign that it's stable. In the other limit, if its carbon can also become graphite with no barrier, which may be too easy, the precursor alone first goes on depositing at 225 °C in rev-vdW-DF2. Only bare C atoms and chains become graphite, so any other fragments can jam the face, and delay that by over 100 K.", "rev-vdW-DF2": 498.0, "r²SCAN+rVV10": 748.0, "optB88-vdW": 498.0}, {"member": "Ni(Me-amd)2", "note": "Perhaps lower in rev-vdW-DF2, r²SCAN+rVV10, optB88-vdW and RPBE. Any metal from the precursor by itself grows at this compound face's rates, though it would soon cover the face, so such growth may be false. As the precursor lands, a ligand already lets go of much of its hold on the metal, so its binding includes that, and its first barriers aren't those of the whole molecule. Whether a search finds such a form is partly chance, and can make similar precursors' binding differ by over 2 eV. The precursor's carbon has no sink in the model's main runs, so any that stays shuts the face, and limits the growth by assumption. A lack of deposition by the precursor alone, or a window's upper end, is therefore no sign that it's stable. In the other limit, if its carbon can also become graphite with no barrier, which may be too easy, the precursor alone first goes on depositing at 50 °C in rev-vdW-DF2. Only bare C atoms and chains become graphite, so any other fragments can jam the face, and delay that by over 100 K.", "rev-vdW-DF2": 323.0, "r²SCAN+rVV10": 323.0, "optB88-vdW": 323.0, "RPBE": 323.0}, {"member": "Ni(dmap)2", "note": "With shared crowding, 323 K. Any metal from the precursor by itself grows at this compound face's rates, though it would soon cover the face, so such growth may be false. The precursor's carbon has no sink in the model's main runs, so any that stays shuts the face, and limits the growth by assumption. A lack of deposition by the precursor alone, or a window's upper end, is therefore no sign that it's stable. In the other limit, if its carbon can also become graphite with no barrier, which may be too easy, the precursor alone first goes on depositing at 425 °C in rev-vdW-DF2. Only bare C atoms and chains become graphite, so any other fragments can jam the face, and delay that by over 100 K.", "rev-vdW-DF2": 698.0, "r²SCAN+rVV10": 748.0, "optB88-vdW": 698.0, "RPBE": 923.0}, {"member": "Ni(iPr-amd)2", "note": "No temperature can be given in RPBE. Perhaps lower in optB88-vdW. With shared crowding, 323 K. Any metal from the precursor by itself grows at this compound face's rates, though it would soon cover the face, so such growth may be false. The precursor's carbon has no sink in the model's main runs, so any that stays shuts the face, and limits the growth by assumption. A lack of deposition by the precursor alone, or a window's upper end, is therefore no sign that it's stable. Only bare C atoms and chains become graphite, so any other fragments can jam the face, and delay that by over 100 K.", "rev-vdW-DF2": 473.0, "r²SCAN+rVV10": 548.0, "optB88-vdW": 323.0}, {"member": "Ni(iPr-dad)2", "note": "No temperature can be given in RPBE. Any metal from the precursor by itself grows at this compound face's rates, though it would soon cover the face, so such growth may be false. At 250 to 275 °C in optB88-vdW the deposit rises in step with the precursor's dose, though the precursor alone deposits almost nothing. That run has only the shared steps, and may crowd the precursor's own O, N or Si differently, so either result may be false. The precursor's carbon has no sink in the model's main runs, so any that stays shuts the face, and limits the growth by assumption. A lack of deposition by the precursor alone, or a window's upper end, is therefore no sign that it's stable. In the other limit, if its carbon can also become graphite with no barrier, which may be too easy, the precursor alone first goes on depositing at 225 °C in rev-vdW-DF2. Only bare C atoms and chains become graphite, so any other fragments can jam the face, and delay that by over 100 K.", "rev-vdW-DF2": 498.0, "r²SCAN+rVV10": 523.0, "optB88-vdW": 473.0}, {"member": "Ni(tmeda)Cl2", "note": "With shared crowding, 673 K. Any metal from the precursor by itself grows at this compound face's rates, though it would soon cover the face, so such growth may be false. The precursor's carbon has no sink in the model's main runs, so any that stays shuts the face, and limits the growth by assumption. A lack of deposition by the precursor alone, or a window's upper end, is therefore no sign that it's stable. In the other limit, if its carbon can also become graphite with no barrier, which may be too easy, the precursor alone first goes on depositing at 350 °C in rev-vdW-DF2. Only bare C atoms and chains become graphite, so any other fragments can jam the face, and delay that by over 100 K. NiCl2 leaves as fast as its vapour pressure in the model allows at 350 to 375 °C in r²SCAN+rVV10. That rate is an upper bound, and the pressure can be several powers of ten off, so any etching, onset or end of growth there is unsure. Each functional takes free Ni(tmeda)Cl2 at its own lowest spin, with 0 unpaired electrons in rev-vdW-DF2, but 2 in r²SCAN+rVV10 and 2 in RPBE. On the face they all began from rev-vdW-DF2's spin, so one that favours another may bind it too weakly, by up to several tenths of an eV.", "rev-vdW-DF2": 623.0, "r²SCAN+rVV10": 723.0, "optB88-vdW": 673.0, "RPBE": 848.0}, {"member": "NiCp(NO)", "note": "With shared crowding, 723 K. As the precursor lands, a ligand already lets go of much of its hold on the metal, so its binding includes that, and its first barriers aren't those of the whole molecule. Whether a search finds such a form is partly chance, and can make similar precursors' binding differ by over 2 eV. The precursor's carbon has no sink in the model's main runs, so any that stays shuts the face, and limits the growth by assumption. A lack of deposition by the precursor alone, or a window's upper end, is therefore no sign that it's stable. In the other limit, if its carbon can also become graphite with no barrier, which may be too easy, the precursor alone first goes on depositing at 475 °C in rev-vdW-DF2. Only bare C atoms and chains become graphite, so any other fragments can jam the face, and delay that by over 100 K.", "rev-vdW-DF2": 748.0, "r²SCAN+rVV10": 748.0, "optB88-vdW": 748.0, "RPBE": 698.0}, {"member": "NiCp2", "note": "No temperature can be given in RPBE. With shared crowding, 748 K. The precursor's carbon has no sink in the model's main runs, so any that stays shuts the face, and limits the growth by assumption. A lack of deposition by the precursor alone, or a window's upper end, is therefore no sign that it's stable. In the other limit, if its carbon can also become graphite with no barrier, which may be too easy, the precursor alone first goes on depositing at 450 °C in rev-vdW-DF2. Only bare C atoms and chains become graphite, so any other fragments can jam the face, and delay that by over 100 K.", "rev-vdW-DF2": 723.0, "r²SCAN+rVV10": 748.0, "optB88-vdW": 723.0}], "agreement": {"margin": 25.0, "all methods but RPBE": {"on_each_member's_sign": {"agree": 11, "disagree": 0}, "on_each_pair's_order": {"agree": 34, "disagree": 1, "too_close_to_tell": 20}}, "all methods": {"on_each_member's_sign": {"agree": 11, "disagree": 0}, "on_each_pair's_order": {"agree": 33, "disagree": 5, "too_close_to_tell": 17}}, "r²SCAN+rVV10 against rev-vdW-DF2": {"on_each_member's_sign": {"agree": 11, "disagree": 0}, "on_each_pair's_order": {"agree": 37, "disagree": 0, "too_close_to_tell": 18}, "mean_difference": 52.3, "mean_absolute_difference_as_percent_of_the_mean_size": 9.5, "mean_absolute_difference_in_changes_between_members_as_percent_of_their_mean_size": 35.8}, "optB88-vdW against rev-vdW-DF2": {"on_each_member's_sign": {"agree": 11, "disagree": 0}, "on_each_pair's_order": {"agree": 43, "disagree": 1, "too_close_to_tell": 11}, "mean_difference": -11.4, "mean_absolute_difference_as_percent_of_the_mean_size": 3.7, "mean_absolute_difference_in_changes_between_members_as_percent_of_their_mean_size": 20.5}, "RPBE against rev-vdW-DF2": {"on_each_member's_sign": {"agree": 7, "disagree": 0}, "on_each_pair's_order": {"agree": 15, "disagree": 4, "too_close_to_tell": 2}, "mean_difference": 53.6, "mean_absolute_difference_as_percent_of_the_mean_size": 13.6, "mean_absolute_difference_in_changes_between_members_as_percent_of_their_mean_size": 54.6}}}, {"quantity": "the width of the film's window of self-limited growth up to 400 °C, in K (25 for each temperature in it)", "methods_and_checks": ["Our own mean-field simulations of thermal ALD on one face of the film, every 25 °C from 50 to 650 °C, with rate constants from plane-wave DFT: rev-vdW-DF2's structures and vibrations, and each functional's single points. Doses are 10 Pa of the precursor for 2 s and 100 Pa of each co-reactant for 10 s. optB88-vdW is close kin to rev-vdW-DF2, and RPBE has no dispersion, which can give a molecule a false barrier to landing. The model has only the film's own surface and buries free carbon only where a quantity says so, so it can miss the decomposition that ends a real window. It assumes that by-products never return, so that an uphill cycle can run, that a dose of Si or B limits itself, and that just one layer of a compound film can react in a cycle, and mixes freely. It also assumes that H and a co-reactant's own species don't crowd the precursor's, though in DFT's layers they do. Many windows rest on that, so a note gives rev-vdW-DF2's value with shared crowding where it differs. Each cycle has its own list of steps, whose choice can change a carbon-bearing precursor's growth hundreds of times, and decide whether there is any. A full layer can jam, since a step's products need their whole size in it, which can give a false lack of growth. Growth counts as the film's where it's near its composition, the precursor doesn't go on depositing with its residues, and no one foreign solid stays favoured, with over one atom a nm² of its foreign elements on the face, through all the doses (in unlimited growth, the precursor's) of the last cycle, or of most of the last ones where they swing. One usually is after some dose, so a real film may be impure. Growth doesn't count as self-limited where a longer dose of the precursor, or of a co-reactant with Al or Zn, was found to raise the deposit steeply, to several layers. All four functionals put every checked deposition from a halide, a carbonyl or RuO4 too far uphill, by about half of its enthalpy's mean size, so a lack of growth, or etching, may be false even where they agree. This model missed our pass mark against published processes (70% of each outcome right, and temperatures within 50 K, better than guessing their median and 75% in order). So did an earlier version, whose cases guided its changes. It ran at its own doses, on flat faces, and is fitted to no case, but wasn't built blind to any. Growth counted, self-limited or not, at any temperature that the paper tried, unless one foreign solid stayed favoured. The figures are rev-vdW-DF2's. Its new cases are too few for a pass. Of 6 processes that grew the metal, it grew it in 3, but all of those are just old cases with one more dose. In 6 that grew an oxide or a nitride, it grew no metal, but nothing else either. For 7 precursors, its temperatures of decomposition were a mean 219 K from the published ones (42% of the absolute temperature; +162 K with its sign), or 120 K (23%; +40 K) if their carbon can become graphite, against 85 K for guessing their median. Many of the published ones are only upper bounds, and one is disputed. On the old cases, which are no test of the changes, it grew the metal in 19 of the 24 that did (RPBE in 4, and rev-vdW-DF2 in 2 if every adsorbate crowds every other), and wrongly in 3 of the 11 that didn't. It was off by 78 K (16%; +58 K) in 18 lowest reported temperatures of growth, against 47 K for guessing, and by 267 K (50%; +255 K) in 8 of decomposition, or 126 K (24%; +37 K) with graphite, against 86 K. Temperatures outside 50 to 650 °C count as those ends, and without graphite 9 of the 15 precursors didn't decompose below 650 °C. Most of the processes that grew the metal burn the ligands of Ru, Rh or Ir, and none confirms the model's growth from a chloride, or of a silicide or an aluminide. The model also missed our pass mark on published processes for Co, Cu, Ni, Pt, W and four nitrides, with no silicide or aluminide among them. They were listed beforehand, but the model was then changed after runs on closely related cycles, and a few weren't calculated. In rev-vdW-DF2 it grew the metal in 13 of 15 that did (7 if every adsorbate crowds every other, and 4 in RPBE), though two of those were only a Cu precursor's own decomposition. The count stayed at 13 until more of nitrogen's steps were added, which made it 14, but that came after these results had been seen, so the gain is no test. It grew the metal in just 2 of 12 more that had been set aside as poorer tests. It grew a conducting nitride in 2 of 10 that did, and only from 450 °C. Of 28 that gave an oxide, another nitride or nothing, it wrongly grew the conductor in 11 (4 with that crowding), and nothing in 14. With O₂ or O₃ as the only co-reactant, all 12 processes of Co, Cu, Ni and W really gave oxides, but it gave the metal in 7. It was off by a mean 122 K (23% of the absolute temperature; +89 K with its sign) in 11 lowest reported temperatures of growth, most of all on the nitrides, against 79 K for guessing their median. In 11 temperatures of decomposition, many only bounds and none on Cu or Ni, it was off by 264 K (51%; +264 K), or 135 K (26%; +84 K) with graphite, against 66 K. Those figures count as 650 °C the 2 that didn't grow below that, and the 7 that didn't decompose (1 with graphite)."], "members": [{"member": "Ni(CH2CHCH2)2", "note": "Any metal from the precursor by itself grows at this compound face's rates, though it would soon cover the face, so such growth may be false. That run has only the shared steps, and may crowd the precursor's own O, N or Si differently, so either result may be false. As the precursor lands, a ligand already lets go of much of its hold on the metal, so its binding includes that, and its first barriers aren't those of the whole molecule. Whether a search finds such a form is partly chance, and can make similar precursors' binding differ by over 2 eV. The precursor's carbon has no sink in the model's main runs, so any that stays shuts the face, and limits the growth by assumption. A lack of deposition by the precursor alone, or a window's upper end, is therefore no sign that it's stable. Only bare C atoms and chains become graphite, so any other fragments can jam the face, and delay that by over 100 K. Only thresholds tell the two apart, so it may still rise in step with the dose.", "rev-vdW-DF2": 0.0, "r²SCAN+rVV10": 0.0, "optB88-vdW": 0.0, "RPBE": 0.0}, {"member": "Ni(CH2CHCH2)Cp", "note": "With shared crowding, 0 K. At 275 °C rev-vdW-DF2 favours solid C after Ni(CH2CHCH2)Cp, by 1.60 eV an atom; and C after SiCl4, by 1.66 eV an atom. The model keeps such atoms on top, for another dose to remove, so a real film may be less pure, or that solid. Any metal from the precursor by itself grows at this compound face's rates, though it would soon cover the face, so such growth may be false. As the precursor lands, a ligand already lets go of much of its hold on the metal, so its binding includes that, and its first barriers aren't those of the whole molecule. Whether a search finds such a form is partly chance, and can make similar precursors' binding differ by over 2 eV. The precursor's carbon has no sink in the model's main runs, so any that stays shuts the face, and limits the growth by assumption. A lack of deposition by the precursor alone, or a window's upper end, is therefore no sign that it's stable. In the other limit, if its carbon can also become graphite with no barrier, which may be too easy, the precursor alone first goes on depositing at 475 °C in rev-vdW-DF2. Only bare C atoms and chains become graphite, so any other fragments can jam the face, and delay that by over 100 K.", "rev-vdW-DF2": 275.0, "optB88-vdW": 250.0, "RPBE": 0.0}, {"member": "Ni(CO)4", "note": "Any metal from the precursor by itself grows at this compound face's rates, though it would soon cover the face, so such growth may be false. The precursor's carbon has no sink in the model's main runs, so any that stays shuts the face, and limits the growth by assumption. A lack of deposition by the precursor alone, or a window's upper end, is therefore no sign that it's stable. In the other limit, if its carbon can also become graphite with no barrier, which may be too easy, the precursor alone first goes on depositing at 50 °C in rev-vdW-DF2. Only bare C atoms and chains become graphite, so any other fragments can jam the face, and delay that by over 100 K.", "rev-vdW-DF2": 0.0, "r²SCAN+rVV10": 0.0, "optB88-vdW": 0.0, "RPBE": 0.0}, {"member": "Ni(EtCp)2", "note": "With shared crowding, 0 K. The model keeps such atoms on top, for another dose to remove, so a real film may be less pure, or that solid. Any metal from the precursor by itself grows at this compound face's rates, though it would soon cover the face, so such growth may be false. At 600 to 650 °C in rev-vdW-DF2 the deposit rises in step with the precursor's dose, though the precursor alone deposits almost nothing. That run has only the shared steps, and may crowd the precursor's own O, N or Si differently, so either result may be false. The precursor's carbon has no sink in the model's main runs, so any that stays shuts the face, and limits the growth by assumption. A lack of deposition by the precursor alone, or a window's upper end, is therefore no sign that it's stable. In the other limit, if its carbon can also become graphite with no barrier, which may be too easy, the precursor alone first goes on depositing at 225 °C in rev-vdW-DF2. Only bare C atoms and chains become graphite, so any other fragments can jam the face, and delay that by over 100 K. In rev-vdW-DF2 at 350 °C a dose converts or removes nearly all of the main solid in the one layer within reach, so with a deeper reach it might go on.", "r²SCAN+rVV10": 25.0, "optB88-vdW": 50.0, "RPBE": 0.0}, {"member": "Ni(Me-amd)2", "note": "Any metal from the precursor by itself grows at this compound face's rates, though it would soon cover the face, so such growth may be false. As the precursor lands, a ligand already lets go of much of its hold on the metal, so its binding includes that, and its first barriers aren't those of the whole molecule. Whether a search finds such a form is partly chance, and can make similar precursors' binding differ by over 2 eV. The precursor's carbon has no sink in the model's main runs, so any that stays shuts the face, and limits the growth by assumption. A lack of deposition by the precursor alone, or a window's upper end, is therefore no sign that it's stable. In the other limit, if its carbon can also become graphite with no barrier, which may be too easy, the precursor alone first goes on depositing at 50 °C in rev-vdW-DF2. Only bare C atoms and chains become graphite, so any other fragments can jam the face, and delay that by over 100 K.", "rev-vdW-DF2": 0.0, "r²SCAN+rVV10": 0.0, "optB88-vdW": 0.0, "RPBE": 0.0}, {"member": "Ni(PF3)4", "note": "Any metal from the precursor by itself grows at this compound face's rates, though it would soon cover the face, so such growth may be false. Only thresholds tell the two apart, so it may still rise in step with the dose.", "rev-vdW-DF2": 0.0, "r²SCAN+rVV10": 0.0, "optB88-vdW": 0.0, "RPBE": 0.0}, {"member": "Ni(dmap)2", "note": "Any metal from the precursor by itself grows at this compound face's rates, though it would soon cover the face, so such growth may be false. The precursor's carbon has no sink in the model's main runs, so any that stays shuts the face, and limits the growth by assumption. A lack of deposition by the precursor alone, or a window's upper end, is therefore no sign that it's stable. In the other limit, if its carbon can also become graphite with no barrier, which may be too easy, the precursor alone first goes on depositing at 425 °C in rev-vdW-DF2. Only bare C atoms and chains become graphite, so any other fragments can jam the face, and delay that by over 100 K. At 100 °C in r²SCAN+rVV10 the cycles don't settle, but swing, and their mean is given. Such swings need the model's uniform layer, and may not be real.", "rev-vdW-DF2": 0.0, "optB88-vdW": 0.0, "RPBE": 0.0}, {"member": "Ni(iPr-amd)2", "note": "Any metal from the precursor by itself grows at this compound face's rates, though it would soon cover the face, so such growth may be false. The precursor's carbon has no sink in the model's main runs, so any that stays shuts the face, and limits the growth by assumption. A lack of deposition by the precursor alone, or a window's upper end, is therefore no sign that it's stable. Only bare C atoms and chains become graphite, so any other fragments can jam the face, and delay that by over 100 K.", "rev-vdW-DF2": 0.0, "r²SCAN+rVV10": 0.0, "optB88-vdW": 0.0, "RPBE": 0.0}, {"member": "Ni(iPr-dad)2", "note": "With shared crowding, 50 K. The precursor's own deposition leaves 0 K of rev-vdW-DF2's window if its carbon can also become graphite with no barrier. At 350 °C rev-vdW-DF2 favours solid C after Ni(iPr-dad)2, by 1.23 eV an atom; and C after SiCl4, by 1.05 eV an atom. The model keeps such atoms on top, for another dose to remove, so a real film may be less pure, or that solid. Any metal from the precursor by itself grows at this compound face's rates, though it would soon cover the face, so such growth may be false. At 250 to 275 °C in optB88-vdW the deposit rises in step with the precursor's dose, though the precursor alone deposits almost nothing. That run has only the shared steps, and may crowd the precursor's own O, N or Si differently, so either result may be false. The precursor's carbon has no sink in the model's main runs, so any that stays shuts the face, and limits the growth by assumption. A lack of deposition by the precursor alone, or a window's upper end, is therefore no sign that it's stable. In the other limit, if its carbon can also become graphite with no barrier, which may be too easy, the precursor alone first goes on depositing at 225 °C in rev-vdW-DF2. Only bare C atoms and chains become graphite, so any other fragments can jam the face, and delay that by over 100 K. Growth counts as self-limited at 325 to 600 °C in r²SCAN+rVV10, though it's unlimited at a lower temperature. Only thresholds tell the two apart, so it may still rise in step with the dose. In rev-vdW-DF2 at 325 to 400 °C a dose converts or removes nearly all of the main solid in the one layer within reach, so with a deeper reach it might go on.", "r²SCAN+rVV10": 25.0, "optB88-vdW": 25.0, "RPBE": 0.0}, {"member": "Ni(tmeda)Cl2", "note": "With shared crowding, 0 K. The model keeps such atoms on top, for another dose to remove, so a real film may be less pure, or that solid. Any metal from the precursor by itself grows at this compound face's rates, though it would soon cover the face, so such growth may be false. The precursor's carbon has no sink in the model's main runs, so any that stays shuts the face, and limits the growth by assumption. A lack of deposition by the precursor alone, or a window's upper end, is therefore no sign that it's stable. In the other limit, if its carbon can also become graphite with no barrier, which may be too easy, the precursor alone first goes on depositing at 350 °C in rev-vdW-DF2. Only bare C atoms and chains become graphite, so any other fragments can jam the face, and delay that by over 100 K. NiCl2 leaves as fast as its vapour pressure in the model allows at 350 to 425 °C in r²SCAN+rVV10. That rate is an upper bound, and the pressure can be several powers of ten off, so any etching, onset or end of growth there is unsure. Each functional takes free Ni(tmeda)Cl2 at its own lowest spin, with 0 unpaired electrons in rev-vdW-DF2, but 2 in r²SCAN+rVV10 and 2 in RPBE. On the face they all began from rev-vdW-DF2's spin, so one that favours another may bind it too weakly, by up to several tenths of an eV. It counts as the film because the whole deposit is within 9 at.% of its composition.", "RPBE": 0.0}, {"member": "NiCl2", "note": "With shared crowding, 0 K. The model keeps such atoms on top, for another dose to remove, so a real film may be less pure, or that solid. For this halide the functionals may err downhill. rev-vdW-DF2's enthalpy of NiCl2(g) → Ni(s) + Cl2(g) at 25 °C is 0.29 eV, 63% under CCSD(T)'s 0.78 (which uses the metal's measured sublimation), and optB88-vdW's is near it. So their growth, above all by the precursor alone, may be false or begin too cold. Any metal from the precursor by itself grows at this compound face's rates, though it would soon cover the face, so such growth may be false. In rev-vdW-DF2 NiCl2's dose is over 10,000 times its vapour pressure at 50 to 275 °C, so it would probably just condense there. The model doesn't let it, so any growth there may be false. It counts as the film because the whole deposit is within 9 at.% of its composition.", "rev-vdW-DF2": 50.0, "RPBE": 0.0}, {"member": "NiCp(NO)", "note": "With shared crowding, 0 K. At 275 °C rev-vdW-DF2 favours solid C after NiCp(NO), by 0.44 eV an atom; and C after SiCl4, by 0.52 eV an atom. The model keeps such atoms on top, for another dose to remove, so a real film may be less pure, or that solid. As the precursor lands, a ligand already lets go of much of its hold on the metal, so its binding includes that, and its first barriers aren't those of the whole molecule. Whether a search finds such a form is partly chance, and can make similar precursors' binding differ by over 2 eV. The precursor's carbon has no sink in the model's main runs, so any that stays shuts the face, and limits the growth by assumption. A lack of deposition by the precursor alone, or a window's upper end, is therefore no sign that it's stable. In the other limit, if its carbon can also become graphite with no barrier, which may be too easy, the precursor alone first goes on depositing at 475 °C in rev-vdW-DF2. Only bare C atoms and chains become graphite, so any other fragments can jam the face, and delay that by over 100 K. In rev-vdW-DF2 at 275 °C more of the metal goes into Ni3Si than into Ni2Si. It counts as the film because the whole deposit is within 9 at.% of its composition. Such swings need the model's uniform layer, and may not be real.", "rev-vdW-DF2": 250.0, "r²SCAN+rVV10": 50.0, "optB88-vdW": 50.0, "RPBE": 0.0}, {"member": "NiCp2", "note": "With shared crowding, 0 K. At 300 °C rev-vdW-DF2 favours solid C after NiCp2, by 1.28 eV an atom; and C after SiCl4, by 1.05 eV an atom. The model keeps such atoms on top, for another dose to remove, so a real film may be less pure, or that solid. The precursor's carbon has no sink in the model's main runs, so any that stays shuts the face, and limits the growth by assumption. A lack of deposition by the precursor alone, or a window's upper end, is therefore no sign that it's stable. In the other limit, if its carbon can also become graphite with no barrier, which may be too easy, the precursor alone first goes on depositing at 450 °C in rev-vdW-DF2. Only bare C atoms and chains become graphite, so any other fragments can jam the face, and delay that by over 100 K. In rev-vdW-DF2 at 300 to 400 °C a dose converts or removes nearly all of the main solid in the one layer within reach, so with a deeper reach it might go on.", "rev-vdW-DF2": 250.0, "r²SCAN+rVV10": 275.0, "optB88-vdW": 275.0, "RPBE": 0.0}]}]}